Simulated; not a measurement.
{"formula": "Sr5In2Ge", "space_group": "I4/mcm", "property": "orbital make-up of the electronic states", "method": {"name": "r²SCAN, with Löwdin's projections of the states", "program": "our DFT code", "known_error": "In our tests on 61 crystals, our DFT code and VASP agreed within 0.05 eV on a centre and 1 point on a share nine times in ten, but another choice of orbitals often changes a share by 10 to 60% of itself, and typically moves a centre by 0.1 eV, or by 0.3 for an early metal's d and 0.7 for a metal's p."}, "notes": ["Our DFT code projects the states on free atoms' orbitals, made orthogonal by Löwdin's method, and our own script averages over energy, so counts and shares are approximate.", "A shell's centre is the mean energy of the middle 80% of its filled states, over all its element's atoms, and its marks are the means around their 10% and 90% points. Its count includes its share of the bonds, so a formally empty shell has one too.", "Energies are from the Fermi level, and states are counted down to −17 eV. A shell may have gaps between its marks, so its centre is a mean and needn't be a level. Weight in a distant band can pull a mark far out, and the centre too.", "Densities of states are of both spins, and are converged to about 5%, except beside narrow peaks and in dips. Those at the Fermi level are averaged over about 0.1 eV, so beside a steep edge they take in its tail.", "The rest of the states lies in shells that aren't named, such as most elements' outer s, or in no orbital, as between the atoms. Most metals' empty p shells aren't projected on, so their neighbours' counts and shares take in part of that weight.", "The empty d shell of Sr is projected on for the shares, and not for the counts.", "The d shell of Sr is wide enough to take in part of the neighbours' states, so its weight at the Fermi level can be too high.", "These states are calculated without spin–orbit coupling, which would split In 5p."], "caution": "The crystal's structure or ground state is in some doubt; see the notes after the results.", "values": {"filled_shells": {"In 5s": {"electrons_per_atom": 1.5, "centre_eV": -5.26, "lower_mark_eV": -6.5, "upper_mark_eV": -2.7}, "In 5p": {"electrons_per_atom": 3.1, "centre_eV": -1.14, "lower_mark_eV": -3.4, "upper_mark_eV": -0.2}, "Ge 4s": {"electrons_per_atom": 1.8, "centre_eV": -7.39, "lower_mark_eV": -7.5, "upper_mark_eV": -6.5}, "Ge 4p": {"electrons_per_atom": 4.2, "centre_eV": -1.11, "lower_mark_eV": -2.0, "upper_mark_eV": -0.4}}, "states_at_the_fermi_level_per_eV_per_atom": 0.72, "mean_states_per_eV_per_atom_in_ranges_from_the_fermi_level": {"−1.5 to 0 eV": 0.79, "−0.3 to 0 eV": 0.74, "0 to 0.3 eV": 0.8, "0 to 1.5 eV": 0.6}, "shares_at_the_fermi_level_percent": {"Sr 4d": 45, "In 5p": 37, "Ge 4p": 9, "In 5s": 1, "the rest": 8}, "states_at_the_fermi_level_per_eV_per_atom_of_its_element": {"Sr 4d": 0.52, "In 5s": 0.022, "In 5p": 1.05, "Ge 4s": 0.009, "Ge 4p": 0.51}}, "structure": {"cell": {"a": 8.497, "c": 16.46}, "sites": [["Sr", "4c", 0, 0, 0], ["Sr", "16l", 0.1785, 0.6785, 0.1491], ["In", "8h", 0.3838, 0.8838, 0], ["Ge", "4a", 0, 0, 0.25]], "relaxed_in": "r²SCAN", "starting_structure": "a guess, made by putting other elements into a known structure and scaling its cell"}, "ground_state": {"method": "r²SCAN", "program": "our DFT code", "energy_above_hull_meV_per_atom": 84, "magnetic_order": "ferromagnetic", "kind_of_order_is_decided_in_this_method": false}, "notes_on_the_results": {"notes": ["Within 1.5 eV of the Fermi level the density of states, per eV and atom and averaged over about 0.1 eV, is highest (1.27) at the upper end of that range. Within 1.5 eV of the Fermi level it is lowest (0.22) at +0.70 eV.", "The remaining notes are on the crystal's structure and ground state.", "The magnetic order is undecided, since the lowest states are too close to rank with confidence. DFT often gives a metal weak moments that the real one lacks, so this one's may not be real."]}, "run_times": {"this_property": ["Our DFT code, r²SCAN single point with density of states, 2 runs (16 atoms, 5×5×5 k-mesh, 9×9×9 k-mesh for the density of states, spin-polarised): 98 s to 1.7 min each on 16 vCPUs (AMD EPYC).", "Of these, the runs added for the analysis of the shells (methods run: r²SCAN) used 28 vCPU-minutes.", "Of these, the runs added for the analysis of the Fermi level (methods run: r²SCAN) used 26 vCPU-minutes.", "A calculation may also rest on runs that weren't added for it."]}}